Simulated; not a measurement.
{"film": "amorphous In–Ga–Zn oxide (In:Ga:Zn = 5:1:3)", "defect": "an added O₂ molecule", "series": "O₂ molecules in amorphous In–Ga–Zn oxide (In:Ga:Zn = 5:1:3), from site to site", "method": "Plane-wave PAW DFT in our DFT code, at the one k-point (¼, ¼, ¼) and at the film's own fixed lattice. r²SCAN found the structures, with the middle of a smooth cutoff at 330 eV in the searches and then at 540 eV. HSE06, DD-PBE0 and HISS are single points at those structures, at 510 eV. DD-PBE0 has 1/ε∞ = 0.255 of exact exchange, by the film's calculated ε∞, and HISS is a double range-separated hybrid. An even number of electrons was relaxed without spin, and then tested for a lower magnetic state in r²SCAN, but not in the hybrids. \"HSE06, relaxed\" is no single point, but has each structure converged again in HSE06. At each charge DFT relaxed starting structures about the site. Where a first round of those gave a form of the wanted sort, with an even number of electrons, a learned potential proposed more. The lowest form of that sort was taken, which needn't be the lowest in the cell. Where hops were searched, it then settled, step by step, into any lower minimum that it reaches with its charge kept, either over less than 0.2 eV or, if that minimum is no hop away, by a way no higher than its lowest hop. The film wasn't annealed about it. The two added O stay bonded: as a molecule at 0, a superoxide at −1 and a peroxide at −2. Unlike other even forms, the molecule was relaxed with spin, as a triplet, and has to keep at least 1.4 of its spin of 2 on its own atoms. Two separate added O may lie lower, and so may the charge −4, as two oxide ions. The first starts lay within about 3.5 Å of the chosen O, and were followed wherever they relaxed to. No dispersion correction was added, which would lower a molecule's energy in the film. Its turning and rattling are treated as harmonic vibrations, which is crude in a wide void. A hop moves the defect by over 1.5 Å, or changes which anions are bonded to each other. It keeps its charge all the way, and in r²SCAN has a barrier back of at least 0.15 eV. Ways on which the charge leaves for a band weren't aimed at, and don't count. A hop may only cross the void that it's in, and leaving that can take several times as much, so the lowest doesn't show how mobile it is. It starts beside its cell's widest void, so the barriers to leaving that are probably higher than those between narrower places. Only the triplet's moves to other voids were aimed at, and at most sites only to those in which the molecule has at least 1.6 of its spin. That shuts out narrow voids, and any where it shares its spin with the film's O. A way counts if it keeps 1.4 at every minimum, though it may have less at a saddle. Splitting, or bonding to the film's O as a singlet, may be easier. A hop's barrier is r²SCAN's highest saddle over the start, with no zero-point energy or correction for images. Where it has several, those within 0.1 eV of that one were tested too, and some lower ones, as where its prefactor is large. Its rate adds the waiting time over any of them that lengthens the wait by a quarter or more in some method. An untested one may still be the slowest. A rate is along that one way, and counts no time in any minimum but the start. A hop's end may fall further. A single hop may be undone, so these aren't the activation energies of diffusion. Climbing-image nudged elastic bands (NEBs) ran towards the likeliest neighbouring minima. A saddle was sought at each hump, and any that converged was relaxed down both sides, until saddles, or NEBs with no hump, joined the two ends, or a few rounds had run. The lowest hops found are given, with each sort of end in turn. Rates are from harmonic transition-state theory with quantum modes and no thermal expansion, times Skodje and Truhlar's tunnelling factor for a parabolic barrier. A prefactor is one saddle's rate divided by exp(−barrier/kT), so it includes the zero-point energy, which the barrier leaves out. Every method's rate has r²SCAN's prefactor, in which any other mode within 15 cm⁻¹ of zero counts as 15. The modes are the whole cell's, at the lower cutoff. Structures and charges are r²SCAN's. A way that was still unjoined after a few rounds of NEBs was dropped, unless those put it under every joined hop, in which case more were run. In, Ga and Zn count as bonded to O, F or N within 2.65, 2.35 and 2.5 Å, and to Cl within 0.35 more. Two anions are bonded within 2.1 Å, or 2.3 with Cl. A metal's count of O leaves out an added O₂. Its bond to O is broken or made if it passes that length by 0.15 Å on both sides.", "film's_making": "The film is modelled by 6 cubic, periodic and stoichiometric cells of 168 atoms, with no surface and no hydrogen of their own. A learned potential cooled each from a melt, at 10 K/ps from 1,900 to 700 K, at no pressure. 2 more of this film's cells were dropped for beginning to crystallise. r²SCAN relaxed the cells to zero pressure, though a cube keeps a shear stress of about 1 GPa, and aged them: it put a vacancy (neutral, and +2) or a proton at each O, or a hydride beside each metal atom, relaxed, undid that and relaxed again, and kept any form that was over 0.04 eV lower with no O–O or metal–metal bond. A wider search can still find lower ones. A sputtered or ALD film isn't made so, and its structure may differ.", "known_errors": "At 14 sites of seven such defects in two compositions, r²SCAN's search was repeated with about twice the starts and paths. Two, of F and Cl in an O's place, found lower starts and hadn't ended. Of the others' 14 lowest barriers, eight stayed within 0.05 eV, and six fell, by 3 to 23%, so a lower hop is often missed. Converged again in cells four times as large, in r²SCAN at the lower cutoff, 13 barriers moved by 0.06 eV (root mean square; 4% of their mean), and one of them by about 20%. Another, which moves 26 atoms, didn't converge there. At the same structures, 94 r²SCAN barriers, none of them O₂'s, differed in VASP by 0.05 eV (root mean square; 4% of their mean), and the oxide ion's by 9%. Against the RPA at the same structures, 131 barriers of F, Cl, N₂ and the oxide ion differed by 8% in r²SCAN, 4% in HSE06, 5% in DD-PBE0 and 14% in HISS (root mean squares, over their mean of 1.3 eV). These defects' prefactors weren't tested, and nor was the harmonic approximation.", "lab_check": "We know of no measured barrier or rate that is surely this defect's, so these values are unchecked.", "cell": {"atoms": "In40 Ga8 Zn24 O96", "side_Å": 12.89, "film's_density_g/cm³": 6.31}, "site": "cell 1, site 89, an O that was chosen beside its cell's widest void", "charges": [{"charge": "0", "start": {"it_is": "a triplet O₂ molecule", "bonds": ["O–O at 1.223 Å"], "its_anions": [{"atom": "O", "its_metals_(and_how_many_O_each_has)": "Zn at 2.40 Å (5 O), In at 2.62 Å (6 O)", "Bader_charge_e": -0.13, "spin": 0.82}, {"atom": "O", "its_metals_(and_how_many_O_each_has)": "none", "Bader_charge_e": -0.1, "spin": 0.85}]}, "other_charges'_lowest_forms,_with_electrons_at_the_conduction_edge": {"−1": {"away_Å": 2.9, "over_this_start,_with_that_move_but_no_barrier_eV": {"r²SCAN": -0.18, "HSE06": -0.49, "DD-PBE0": -0.82, "HISS": -1.03, "HSE06, relaxed": -0.52}}, "−2": {"away_Å": 3.2, "over_this_start,_with_that_move_but_no_barrier_eV": {"r²SCAN": -0.26, "HSE06": -0.9, "DD-PBE0": -1.55, "HISS": -1.98, "HSE06, relaxed": -0.93}}}, "search": "12 relaxations at neighbouring places, 2 NEBs and 1 saddles, some of which may be the same", "hops": [{"hop": "O₂ moves to another place", "its_move_Å": 2.95, "saddles_on_the_way": 1, "film's_change": {"furthest_move": "O by 3.03 Å", "move_over_0.5_Å": "2 O and 1 Zn", "bonds_broken": "1 Zn–O", "bonds_made": "1 Zn–O"}, "saddle": {"its_unstable_mode_moves_most": "O", "bonds": ["O–O at 1.232 Å"], "its_anions": [{"atom": "O", "its_metals_(and_how_many_O_each_has)": "Zn at 2.38 Å (4 O), In at 2.62 Å (6 O)", "Bader_charge_e": -0.1, "spin": 0.86}, {"atom": "O", "its_metals_(and_how_many_O_each_has)": "Zn at 2.45 Å (4 O)", "Bader_charge_e": -0.12, "spin": 0.84}], "moving_O's_metals": "Zn at 2.45 Å (4 O)", "atoms_within_3.5_Å_of_the_moving_O_xyz": "O 0.00 0.00 0.00; O 1.21 0.20 -0.13; Zn 0.35 1.09 -2.17; Zn -0.43 -1.14 2.19; O -0.79 -2.37 0.65; O 0.54 0.53 2.47; O -1.72 1.46 -1.52; O 0.70 -1.40 -2.30; O 0.78 2.57 -0.93; In 1.28 2.25 1.50; In 1.04 -2.78 -0.56; O 2.40 -1.73 0.75; Ga -2.37 -2.28 -0.28; Zn -3.26 0.70 -0.86", "imaginary_wavenumber_cm⁻¹": 86}, "end": {"it_is": "a triplet O₂ molecule", "bonds": ["O–O at 1.225 Å"], "its_anions": [{"atom": "O", "its_metals_(and_how_many_O_each_has)": "Zn at 2.40 Å (4 O)", "Bader_charge_e": -0.11, "spin": 0.86}, {"atom": "O", "its_metals_(and_how_many_O_each_has)": "Zn at 2.22 Å (5 O)", "Bader_charge_e": -0.12, "spin": 0.82}]}, "end_over_the_start_eV": {"r²SCAN": 0.06, "HSE06": 0.1, "DD-PBE0": 0.1, "HISS": 0.15, "HSE06, relaxed": 0.06}, "barrier_eV": {"r²SCAN": 0.31, "HSE06": 0.29, "DD-PBE0": 0.29, "HISS": 0.3, "HSE06, relaxed": 0.26}, "barrier's_range_across_methods": {"eV": 0.05, "percent_of_their_mean": 18}, "zero-point_change_eV": 0.0, "rates": {"100 °C": {"prefactor_THz": 3.8, "log10_of_the_rate_per_second": {"r²SCAN": 8.3, "HSE06": 8.7, "DD-PBE0": 8.6, "HISS": 8.5, "HSE06, relaxed": 9.0}, "range_in_decades": 0.7}, "250 °C": {"prefactor_THz": 3.9, "log10_of_the_rate_per_second": {"r²SCAN": 9.6, "HSE06": 9.8, "DD-PBE0": 9.8, "HISS": 9.7, "HSE06, relaxed": 10.1}, "range_in_decades": 0.5}, "400 °C": {"prefactor_THz": 4.0, "log10_of_the_rate_per_second": {"r²SCAN": 10.2, "HSE06": 10.4, "DD-PBE0": 10.4, "HISS": 10.3, "HSE06, relaxed": 10.6}, "range_in_decades": 0.4}}}], "notes": ["In r²SCAN, HSE06, DD-PBE0, HISS and relaxed HSE06, another charge's lowest form lies under the top of every hop that was found, so it may sooner change its charge in a film that has free electrons. Doing so in place may take more."]}], "note_on_the_runs": "A run of rough relaxations has up to four, with the time of all and the steps of the longest.", "run_times": ["rough r²SCAN relaxations of a search, in our DFT code, 3 runs (170 atoms): 838 to 1,690 s each on 8 vCPUs (AMD EPYC).", "rough r²SCAN bands, with their saddles and descents, in our DFT code, 2 runs (170 atoms): 1,663 to 2,242 s each on 8 vCPUs (Intel Xeon).", "r²SCAN saddle search and single point, in our DFT code (170 atoms): 543 s on 16 vCPUs (AMD EPYC).", "single points in HSE06, DD-PBE0, HISS, with the search for lower states, in our DFT code, 2 runs (170 atoms): 4,024 to 11,219 s each on 32 vCPUs (AMD EPYC, Intel Xeon).", "HSE06 saddle search and single point, in our DFT code (170 atoms): 7,181 s on 32 vCPUs (Intel Xeon).", "r²SCAN relaxation and single point, in our DFT code (170 atoms): 692 s on 16 vCPUs (AMD EPYC).", "HSE06 relaxation and single point, in our DFT code (170 atoms): 2,274 s on 32 vCPUs (AMD EPYC).", "the whole cell's rough r²SCAN force constants, by finite differences, in our DFT code, 2 runs (170 atoms): 342 to 366 s each on one H100."]}